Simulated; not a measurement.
{"series": "Ordered monolayers: R = ethyl; bare NiAl(110); 3.46 molecules per nm²", "what_changes": "the head", "about": "These values are gathered from the members' own records, and the series may have further members that aren't given here. A pair of members is compared in the methods that have both. The methods disagree on it if two put it in opposite orders, each by more than any stated margin, and it's otherwise too close to tell if one is within that margin. Signs are counted likewise. A percentage is null where the mean size is within the margin. Agreement between methods doesn't show that they're right.", "quantities": [{"quantity": "the energy of the equation, per molecule, in eV", "methods_and_checks": ["Plane-wave PAW DFT in VASP 6.6.1, at 0 K with no vibrations. rev-vdW-DF2 relaxed the structures, and r²SCAN+rVV10, optB88-vdW and BEEF-vdW are single points on those. These calculations missed our marks against measured monolayers, as their changes of work function are off by 69 to 87%, mostly too negative, and their energies are unchecked. A second, harder search of 55 random layers found a packing over 0.1 eV lower for 3 of them, by up to 0.3 eV (16%). It moved their changes of work function, which depend strongly on the packing, by about 0.14 eV (12%) on average, and by up to 1.6 eV."], "members": [{"member": "R–COOH → RCOO* + ½ H₂", "rev-vdW-DF2": -1.62, "r²SCAN+rVV10": -1.62, "optB88-vdW": -1.82, "BEEF-vdW": -1.45}, {"member": "R–PO(OH)₂ → RPO₃H* + ½ H₂", "rev-vdW-DF2": -2.4, "r²SCAN+rVV10": -2.45, "optB88-vdW": -2.64, "BEEF-vdW": -2.08}, {"member": "R–SH → RS* + ½ H₂", "rev-vdW-DF2": -1.27, "r²SCAN+rVV10": -1.41, "optB88-vdW": -1.27, "BEEF-vdW": -0.9}], "agreement": {"margin": 0.1, "all methods": {"on_each_member's_sign": {"agree": 3, "disagree": 0}, "on_each_pair's_order": {"agree": 3, "disagree": 0}}, "r²SCAN+rVV10 against rev-vdW-DF2": {"on_each_member's_sign": {"agree": 3, "disagree": 0}, "on_each_pair's_order": {"agree": 3, "disagree": 0}, "mean_difference": -0.0633, "mean_absolute_difference_as_percent_of_the_mean_size": 3.6, "mean_absolute_difference_in_changes_between_members_as_percent_of_their_mean_size": 12.4}, "optB88-vdW against rev-vdW-DF2": {"on_each_member's_sign": {"agree": 3, "disagree": 0}, "on_each_pair's_order": {"agree": 3, "disagree": 0}, "mean_difference": -0.147, "mean_absolute_difference_as_percent_of_the_mean_size": 8.3, "mean_absolute_difference_in_changes_between_members_as_percent_of_their_mean_size": 21.2}, "BEEF-vdW against rev-vdW-DF2": {"on_each_member's_sign": {"agree": 3, "disagree": 0}, "on_each_pair's_order": {"agree": 3, "disagree": 0}, "mean_difference": 0.287, "mean_absolute_difference_as_percent_of_the_mean_size": 16.3, "mean_absolute_difference_in_changes_between_members_as_percent_of_their_mean_size": 17.7}}}, {"quantity": "the change of work function, in eV", "methods_and_checks": ["Plane-wave PAW DFT in VASP 6.6.1, at 0 K with no vibrations. rev-vdW-DF2 relaxed the structures, and r²SCAN+rVV10, optB88-vdW and BEEF-vdW are single points on those. These calculations missed our marks against measured monolayers, as their changes of work function are off by 69 to 87%, mostly too negative, and their energies are unchecked. A second, harder search of 55 random layers found a packing over 0.1 eV lower for 3 of them, by up to 0.3 eV (16%). It moved their changes of work function, which depend strongly on the packing, by about 0.14 eV (12%) on average, and by up to 1.6 eV."], "members": [{"member": "R–COOH → RCOO* + ½ H₂", "rev-vdW-DF2": -1.71, "r²SCAN+rVV10": -1.85, "optB88-vdW": -1.69, "BEEF-vdW": -1.63}, {"member": "R–PO(OH)₂ → RPO₃H* + ½ H₂", "rev-vdW-DF2": -1.73, "r²SCAN+rVV10": -1.83, "optB88-vdW": -1.73, "BEEF-vdW": -1.66}, {"member": "R–SH → RS* + ½ H₂", "rev-vdW-DF2": -1.56, "r²SCAN+rVV10": -1.7, "optB88-vdW": -1.53, "BEEF-vdW": -1.45}], "agreement": {"margin": 0.3, "all methods": {"on_each_member's_sign": {"agree": 3, "disagree": 0}, "on_each_pair's_order": {"agree": 0, "disagree": 0, "too_close_to_tell": 3}}, "r²SCAN+rVV10 against rev-vdW-DF2": {"on_each_member's_sign": {"agree": 3, "disagree": 0}, "on_each_pair's_order": {"agree": 0, "disagree": 0, "too_close_to_tell": 3}, "mean_difference": -0.127, "mean_absolute_difference_as_percent_of_the_mean_size": 7.6, "mean_absolute_difference_in_changes_between_members_as_percent_of_their_mean_size": null}, "optB88-vdW against rev-vdW-DF2": {"on_each_member's_sign": {"agree": 3, "disagree": 0}, "on_each_pair's_order": {"agree": 0, "disagree": 0, "too_close_to_tell": 3}, "mean_difference": 0.0167, "mean_absolute_difference_as_percent_of_the_mean_size": 1.0, "mean_absolute_difference_in_changes_between_members_as_percent_of_their_mean_size": null}, "BEEF-vdW against rev-vdW-DF2": {"on_each_member's_sign": {"agree": 3, "disagree": 0}, "on_each_pair's_order": {"agree": 0, "disagree": 0, "too_close_to_tell": 3}, "mean_difference": 0.0867, "mean_absolute_difference_as_percent_of_the_mean_size": 5.2, "mean_absolute_difference_in_changes_between_members_as_percent_of_their_mean_size": null}}}]}